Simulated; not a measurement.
{"material": "amorphous Al₅₈Si₄₂ oxynitride with 27% N", "family": "silicate, aluminate and oxynitride glasses", "design": {"Al": 58, "Mg": 0, "Sr": 0, "La": 0, "Y": 0, "Sc": 0, "Ta": 0, "Ti": 0, "nitrogen": 27}, "nominal_atomic_percent": {"Al": 23.14, "Si": 16.76, "O": 43.88, "N": 16.23}, "method": "One small cell of this glass, which a learned potential quenched from the melt. r²SCAN in the DFT code relaxed the atoms without spin, in a cell whose volume the potential had set, and HSE06 was run on the result. A gap lies between a cell's highest filled and lowest empty levels at Γ, so tail and defect states count. The formation energy is from the elements' crystals and O₂ and N₂ molecules, with no correction. The quench is many orders of magnitude faster than any real melt's, and the glass has no hydrogen or pores, so a deposited film may be denser or lighter. This composition may crystallise, unmix or lose nitrogen when it is really melted.", "check_against_measurements": "None of these values has been checked against measurements.", "atoms_in_the_cell": {"Al": 19, "N": 13, "O": 35, "Si": 13}, "shows_crystalline_order": false, "formation_energy_ev_per_atom": -2.473, "r2scan_gap_ev": 3.69, "hse06_gap_ev": 4.604, "relaxation": {"converged": true, "steps": 6, "energy_change_ev": -0.08, "largest_force_left_ev_per_angstrom": 0.028}, "structure_from_the_learned_potential": {"cubic_cell_side_angstrom": 9.843, "positions_angstrom": {"Al": [[9.793, 2.217, 1.194], [5.787, 0.036, 1.032], [7.55, 7.91, 4.286], [4.675, 4.721, 3.316], [7.085, 6.862, 7.149], [7.824, 7.321, 9.81], [0.671, 9.624, 3.511], [3.927, 2.22, 7.093], [9.061, 1.559, 7.951], [2.212, 2.462, 2.703], [3.446, 9.284, 8.321], [0.59, 9.509, 9.497], [7.662, 5.416, 2.393], [8.978, 4.871, 9.075], [1.485, 1.383, 5.669], [8.731, 9.083, 1.726], [1.397, 3.634, 7.079], [5.385, 4.92, 0.283], [2.236, 3.859, 9.662]], "N": [[4.053, 6.365, 2.783], [8.029, 6.829, 5.618], [4.738, 0.235, 6.896], [4.608, 8.738, 1.75], [5.985, 1.524, 2.084], [0.381, 4.891, 6.01], [5.567, 2.999, 7.039], [2.356, 9.377, 9.827], [1.447, 3.238, 1.334], [6.011, 3.244, 9.727], [5.579, 5.738, 7.405], [2.058, 8.565, 2.818], [6.069, 4.435, 2.121]], "O": [[8.259, 3.331, 8.35], [6.832, 8.399, 8.011], [5.128, 0.211, 9.262], [2.09, 6.488, 4.586], [3.719, 5.129, 9.406], [9.439, 8.217, 0.358], [2.752, 5.4, 6.972], [7.217, 8.904, 0.899], [3.742, 7.583, 8.119], [0.48, 9.621, 5.301], [2.788, 2.791, 8.37], [6.743, 7.035, 2.86], [9.761, 1.347, 9.52], [0.822, 4.445, 8.731], [8.218, 6.301, 8.374], [1.4, 1.493, 3.908], [8.412, 5.699, 0.816], [3.284, 1.055, 2.075], [6.428, 9.071, 4.957], [2.187, 0.023, 7.009], [7.232, 1.173, 8.027], [7.501, 4.298, 5.925], [4.549, 1.016, 4.42], [1.076, 7.422, 6.853], [9.603, 9.519, 7.818], [9.801, 0.603, 2.016], [8.255, 2.943, 1.502], [0.303, 2.171, 6.745], [3.89, 8.309, 4.849], [5.039, 4.692, 4.955], [8.714, 5.08, 3.689], [3.838, 3.141, 3.086], [5.896, 6.635, 0.488], [8.903, 8.61, 3.378], [2.655, 2.671, 5.949]], "Si": [[8.695, 5.277, 5.307], [4.912, 9.505, 5.266], [3.97, 6.031, 7.931], [2.979, 9.266, 1.55], [5.9, 4.469, 6.257], [6.679, 2.813, 8.275], [1.533, 6.093, 6.033], [0.819, 8.976, 6.727], [5.287, 7.224, 1.968], [3.039, 7.455, 3.698], [4.581, 1.645, 2.957], [6.648, 2.95, 1.445], [6.064, 9.802, 7.936]]}}, "structure_relaxed_by_dft": {"cubic_cell_side_angstrom": 9.843, "positions_angstrom": {"Al": [[9.795, 2.222, 1.193], [5.794, 0.032, 1.042], [7.559, 7.914, 4.296], [4.679, 4.728, 3.32], [7.098, 6.88, 7.129], [7.823, 7.314, 9.82], [0.671, 9.63, 3.509], [3.919, 2.234, 7.079], [9.059, 1.558, 7.949], [2.219, 2.465, 2.694], [3.418, 9.276, 8.309], [0.589, 9.505, 9.499], [7.668, 5.406, 2.399], [8.972, 4.887, 9.086], [1.477, 1.377, 5.657], [8.743, 9.085, 1.724], [1.393, 3.633, 7.079], [5.378, 4.926, 0.297], [2.222, 3.856, 9.656]], "N": [[4.05, 6.367, 2.78], [8.072, 6.84, 5.613], [4.721, 0.241, 6.895], [4.625, 8.754, 1.796], [5.997, 1.527, 2.09], [0.39, 4.882, 6.007], [5.554, 3.017, 7.04], [2.362, 9.392, 9.835], [1.446, 3.242, 1.334], [6.014, 3.254, 9.728], [5.584, 5.765, 7.371], [2.072, 8.583, 2.833], [6.066, 4.44, 2.12]], "O": [[8.25, 3.336, 8.35], [6.819, 8.413, 7.992], [5.145, 0.223, 9.27], [2.058, 6.487, 4.573], [3.722, 5.124, 9.394], [9.444, 8.214, 0.363], [2.768, 5.393, 6.958], [7.229, 8.913, 0.9], [3.739, 7.583, 8.138], [0.486, 9.613, 5.296], [2.762, 2.802, 8.344], [6.753, 7.036, 2.866], [9.749, 1.341, 9.518], [0.805, 4.437, 8.729], [8.209, 6.313, 8.376], [1.393, 1.5, 3.897], [8.411, 5.706, 0.824], [3.282, 1.061, 2.064], [6.417, 9.054, 4.97], [2.171, 0.012, 7.011], [7.225, 1.187, 8.021], [7.507, 4.313, 5.946], [4.525, 0.964, 4.401], [1.098, 7.408, 6.857], [9.608, 9.496, 7.818], [9.815, 0.603, 2.007], [8.258, 2.959, 1.489], [0.309, 2.163, 6.75], [3.886, 8.273, 4.877], [5.044, 4.711, 4.954], [8.705, 5.044, 3.694], [3.849, 3.124, 3.112], [5.891, 6.642, 0.505], [8.9, 8.617, 3.373], [2.654, 2.659, 5.927]], "Si": [[8.699, 5.272, 5.301], [4.901, 9.475, 5.262], [3.983, 6.038, 7.924], [2.987, 9.263, 1.559], [5.905, 4.474, 6.25], [6.671, 2.827, 8.27], [1.544, 6.077, 6.033], [0.821, 8.951, 6.721], [5.295, 7.228, 1.989], [3.03, 7.448, 3.704], [4.582, 1.624, 2.957], [6.651, 2.96, 1.448], [6.052, 9.813, 7.935]]}}, "run_times": ["a learned potential's quench at 7 K/ps in LAMMPS, 4 melts to a run, 4 runs (401 atoms): 4,614 to 4,671 s each on 4 vCPUs (AMD EPYC).", "a learned potential's quench of 6 small cells in LAMMPS (80 atoms): 242 s on 4 vCPUs (AMD EPYC).", "r²SCAN relaxation, 6 runs (78 to 83 atoms): 25 to 58 s each on 16 vCPUs (AMD EPYC, Intel Xeon).", "r²SCAN single point, 6 runs (78 to 83 atoms): 6 to 16 s each on 16 vCPUs (AMD EPYC, Intel Xeon).", "HSE06 single point, 6 runs (78 to 83 atoms): 23 to 99 s each on 16 vCPUs (AMD EPYC, Intel Xeon)."]}